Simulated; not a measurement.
{"series": "Paramagnetic Pd on a site of a group-IV crystal, at the charge -2, with S = 1", "what_changes": "the host or the site, and with them perhaps the atom that holds the spin", "about": "These values are gathered from the members' own records, and the series may have further members that aren't given here. A pair of members is compared in the methods that have both. The methods disagree on it if two put it in opposite orders, each by more than any stated margin, and it's otherwise too close to tell if one is within that margin. Signs are counted likewise. A percentage is null where the mean size is within the margin. Agreement between methods doesn't show that they're right.", "quantities": [{"quantity": "the isotropic hyperfine coupling of ¹⁰⁵Pd, in MHz", "methods_and_checks": ["These are calculated by DFT in VASP, in HSE06, a dielectric-dependent PBE0, r²SCAN and PBEsol, all at HSE06's static structure, with no spin–orbit coupling. Even in the hybrids, a small isotropic part can be off by tens of per cent or more for that reason, as each record's tests on radicals show. Each cell has one k-point. For the same spin density a coupling goes as 1/S. Against measured couplings, HSE06's median error in size was 7% for nuclei other than transition-metal guests' own, which passed our check, and 39% for those, which missed it: d³ and d⁵ ions were too small, and the d⁷ and d⁸ ions of Co, Ni and Cu too large."], "members": [{"member": "Pd_C(-2) in diamond", "HSE06": 35.7, "DD-PBE0": 31.5, "r²SCAN": 42.6, "PBEsol": 14.5}, {"member": "Pd_Si(-2) in 4H-SiC", "note": "on the hexagonal site of Si; another state is close", "HSE06": 37.6, "DD-PBE0": 31.3, "r²SCAN": 36.4, "PBEsol": 15.0}], "agreement": {"margin": 1.0, "all methods": {"on_each_member's_sign": {"agree": 2, "disagree": 0}, "on_each_pair's_order": {"agree": 0, "disagree": 1}}, "DD-PBE0 against HSE06": {"on_each_member's_sign": {"agree": 2, "disagree": 0}, "on_each_pair's_order": {"agree": 0, "disagree": 0, "too_close_to_tell": 1}, "mean_difference": -5.25, "mean_absolute_difference_as_percent_of_the_mean_size": 14.3, "mean_absolute_difference_in_changes_between_members_as_percent_of_their_mean_size": 110.5}, "r²SCAN against HSE06": {"on_each_member's_sign": {"agree": 2, "disagree": 0}, "on_each_pair's_order": {"agree": 0, "disagree": 1}, "mean_difference": 2.85, "mean_absolute_difference_as_percent_of_the_mean_size": 11.1, "mean_absolute_difference_in_changes_between_members_as_percent_of_their_mean_size": 426.3}, "PBEsol against HSE06": {"on_each_member's_sign": {"agree": 2, "disagree": 0}, "on_each_pair's_order": {"agree": 0, "disagree": 0, "too_close_to_tell": 1}, "mean_difference": -21.9, "mean_absolute_difference_as_percent_of_the_mean_size": 59.8, "mean_absolute_difference_in_changes_between_members_as_percent_of_their_mean_size": 73.7}}}, {"quantity": "the net spin in the space that is nearer to the guest than to any other atom, in electrons", "methods_and_checks": ["These are calculated by DFT in VASP, in HSE06, a dielectric-dependent PBE0, r²SCAN and PBEsol, all at HSE06's static structure, with no spin–orbit coupling. Even in the hybrids, a small isotropic part can be off by tens of per cent or more for that reason, as each record's tests on radicals show. Each cell has one k-point. For the same spin density a coupling goes as 1/S. Against measured couplings, HSE06's median error in size was 7% for nuclei other than transition-metal guests' own, which passed our check, and 39% for those, which missed it: d³ and d⁵ ions were too small, and the d⁷ and d⁸ ions of Co, Ni and Cu too large."], "members": [{"member": "Pd_C(-2) in diamond", "HSE06": 0.645, "DD-PBE0": 0.624, "r²SCAN": 0.594, "PBEsol": 0.553}, {"member": "Pd_Si(-2) in 4H-SiC", "note": "on the hexagonal site of Si; another state is close", "HSE06": 0.78, "DD-PBE0": 0.732, "r²SCAN": 0.72, "PBEsol": 0.637}], "agreement": {"margin": 0.02, "all methods": {"on_each_member's_sign": {"agree": 2, "disagree": 0}, "on_each_pair's_order": {"agree": 1, "disagree": 0}}, "DD-PBE0 against HSE06": {"on_each_member's_sign": {"agree": 2, "disagree": 0}, "on_each_pair's_order": {"agree": 1, "disagree": 0}, "mean_difference": -0.0345, "mean_absolute_difference_as_percent_of_the_mean_size": 4.8, "mean_absolute_difference_in_changes_between_members_as_percent_of_their_mean_size": 20.0}, "r²SCAN against HSE06": {"on_each_member's_sign": {"agree": 2, "disagree": 0}, "on_each_pair's_order": {"agree": 1, "disagree": 0}, "mean_difference": -0.0555, "mean_absolute_difference_as_percent_of_the_mean_size": 7.8, "mean_absolute_difference_in_changes_between_members_as_percent_of_their_mean_size": 6.7}, "PBEsol against HSE06": {"on_each_member's_sign": {"agree": 2, "disagree": 0}, "on_each_pair's_order": {"agree": 1, "disagree": 0}, "mean_difference": -0.117, "mean_absolute_difference_as_percent_of_the_mean_size": 16.5, "mean_absolute_difference_in_changes_between_members_as_percent_of_their_mean_size": 37.8}}}]}